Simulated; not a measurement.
{"formula": "Cs2PoBr2Cl4", "space_group": "I4/mmm", "property": "band gap", "method": {"name": "HSE06, without phonons or spin–orbit coupling, but for the values that name the coupling", "program": "dft", "known_error": "We have no test against measurement on compounds of Po or At, and in our tests on 56 of Tl, Pb or Bi, HSE06 without spin–orbit coupling missed the measured gap by 0.5 eV on average, and was usually too wide."}, "notes": ["The change that spin–orbit coupling makes to the gap is from HSE06 made self-consistent with it.", "In our tests on 16 gaps under 4 eV, HSE06 with the coupling was 0.2 eV narrower than measured on average, and it can be 1 eV narrower in an ionic crystal.", "Coordinates of k are in the reciprocal axes of the conventional cell.", "The remaining notes are on the crystal's structure and ground state.", "Nearly all the compounds of Po from which the hull is built are copies of like elements' compounds, so a missing competing phase is likelier than usual."], "structure": {"cell": {"a": 7.568, "c": 10.514}, "sites": [["Cs", "4d", 0, 0.5, 0.25], ["Po", "2a", 0, 0, 0], ["Br", "4e", 0, 0, 0.2624], ["Cl", "8h", 0.244, 0.244, 0]], "relaxed_in": "r²SCAN+rVV10", "starting_structure": "a guess, made by putting other elements into another crystal's structure, with its cell estimated from like compounds, by learned potentials and a fit to DFT's volumes"}, "values": {"band_gap_eV": 3.5, "gap_type": "indirect", "valence_top_at": "zone-boundary point k = (0, 0, 1)", "conduction_bottom_at": "zone-boundary point k = (0.5, 0, 0.5)", "least_direct_gap_eV": 3.9, "least_direct_gap_at": "zone-boundary point k = (0.5, 0, 0.5)", "band_gap_with_spin_orbit_eV": 2.53, "least_direct_gap_with_spin_orbit_eV": 2.96}, "ground_state": {"method": "r²SCAN+rVV10", "program": "dft", "energy_above_hull_meV_per_atom": 3, "band_gap_eV": 3.04, "band_gap_with_spin_orbit_eV": 2.13, "magnetic_order": "none"}, "run_times": {"this_property": ["HSE06 single point with band energies, 2 runs (9 atoms, 16 k-points): 11 s (bands at 1 k-point) and 17 s (bands at 2 k-points) on 16 vCPUs (Intel Xeon).", "HSE06+SOC single point with band energies (9 atoms, 16 k-points, bands at 1 k-point): 88 s on 16 vCPUs (Intel Xeon).", "Together these used 31 vCPU-minutes."]}}